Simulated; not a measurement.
{"formula": "LaY15O24", "space_group": "C2", "property": "infrared spectrum", "method": {"name": "r²SCAN, from the harmonic vibrations at Γ and the Born charges", "program": "dft", "known_error": "In our tests of r²SCAN on 200 measured infrared and Raman lines of 41 crystals, half of the frequencies were within 1.6% and nine in ten within 7%, soft ones worst, but no intensity was compared with a measurement."}, "notes": ["By symmetry, the optical modes are 57A + 60B, seen in both Raman and infrared spectra.", "Only a few kinds of bond are examined in naming a mode's motion, so it may also stretch others.", "The lines are at their harmonic, transverse frequencies. Stability away from Γ wasn't calculated. Intensities are areas, averaged over directions and for a mole of the formula as it's written. A relative one has the largest as 100. Brackets give the direction of the field that is absorbed. Only the main shares of the kinetic energy are given.", "The remaining notes are on the crystal's structure and ground state.", "The gap in r²SCAN is typically 20 to 30% too narrow, by our tests."], "caution": "Some of these results are doubtful; see the notes after them.", "structure": {"cell": {"a": 15.03, "b": 10.663, "c": 10.654, "beta": 134.82}, "sites": [["La", "2a", 0, 0.0006, 0], ["Y", "2a", 0, 0.5058, 0], ["Y", "2b", 0, 0.4396, 0.5], ["Y", "2b", 0, 0.9404, 0.5], ["Y", "4c", 0.0324, 0.7202, 0.2847], ["Y", "4c", 0.0342, 0.2244, 0.7833], ["Y", "4c", 0.2473, 0.2197, 0.745], ["Y", "4c", 0.2476, 0.4712, 0.5282], ["Y", "4c", 0.2491, 0.4733, 0.033], ["Y", "4c", 0.2486, 0.7244, 0.7482], ["O", "4c", 0.1087, 0.0923, 0.7068], ["O", "4c", 0.1094, 0.3534, 0.0115], ["O", "4c", 0.1092, 0.5925, 0.5117], ["O", "4c", 0.1159, 0.8459, 0.2209], ["O", "4c", 0.117, 0.3217, 0.4773], ["O", "4c", 0.1201, 0.6255, 0.981], ["O", "4c", 0.1195, 0.8224, 0.7605], ["O", "4c", 0.1243, 0.1264, 0.2712], ["O", "4c", 0.1506, 0.5792, 0.2806], ["O", "4c", 0.151, 0.8633, 0.5222], ["O", "4c", 0.1537, 0.3634, 0.7831], ["O", "4c", 0.158, 0.0887, 0.0239]], "relaxed_in": "r²SCAN", "starting_structure": "a guess, made by putting other elements into another crystal's structure, and relaxing or resizing it with learned potentials"}, "values": {"infrared_active_lines": 117, "strongest_line_cm-1": 356, "its_intensity_km_per_mol": 3654, "total_intensity_km_per_mol": 33841, "highest_polar_longitudinal_frequency_cm-1": 616, "lines": [{"frequency_cm-1": 102, "symmetry": "B (⊥ b)", "relative_intensity": 0, "raman_active": true, "kinetic_energy": "La 51%, Y 40%"}, {"frequency_cm-1": 107, "symmetry": "A (∥ b)", "relative_intensity": 0, "raman_active": true, "kinetic_energy": "Y 69%, La 24%"}, {"frequency_cm-1": 117, "symmetry": "B (⊥ b)", "relative_intensity": 0, "raman_active": true, "kinetic_energy": "Y 83%"}, {"frequency_cm-1": 118, "symmetry": "A (∥ b)", "relative_intensity": 0, "raman_active": true, "kinetic_energy": "Y 76%, La 16%"}, {"frequency_cm-1": 118, "symmetry": "B (⊥ b)", "relative_intensity": 0, "raman_active": true, "kinetic_energy": "Y 65%, La 27%"}, {"frequency_cm-1": 120, "symmetry": "A (∥ b)", "relative_intensity": 0, "raman_active": true, "kinetic_energy": "Y 85%"}, {"frequency_cm-1": 127, "symmetry": "B (⊥ b)", "relative_intensity": 0, "raman_active": true, "kinetic_energy": "Y 86%"}, {"frequency_cm-1": 128, "symmetry": "A (∥ b)", "relative_intensity": 0, "raman_active": true, "kinetic_energy": "Y 92%"}, {"frequency_cm-1": 130, "symmetry": "A (∥ b)", "relative_intensity": 0, "raman_active": true, "kinetic_energy": "Y 90%"}, {"frequency_cm-1": 132, "symmetry": "B (⊥ b)", "relative_intensity": 0, "raman_active": true, "kinetic_energy": "Y 88%"}, {"frequency_cm-1": 134, "symmetry": "A (∥ b)", "relative_intensity": 0, "raman_active": true, "kinetic_energy": "Y 89%"}, {"frequency_cm-1": 134, "symmetry": "B (⊥ b)", "relative_intensity": 0, "raman_active": true, "kinetic_energy": "Y 92%"}, {"frequency_cm-1": 151, "symmetry": "B (⊥ b)", "relative_intensity": 0, "raman_active": true, "kinetic_energy": "Y 85%"}, {"frequency_cm-1": 152, "symmetry": "B (⊥ b)", "relative_intensity": 0, "raman_active": true, "kinetic_energy": "Y 92%"}, {"frequency_cm-1": 153, "symmetry": "A (∥ b)", "relative_intensity": 0, "raman_active": true, "kinetic_energy": "Y 94%"}, {"frequency_cm-1": 153, "symmetry": "A (∥ b)", "relative_intensity": 0, "raman_active": true, "kinetic_energy": "Y 81%"}, {"frequency_cm-1": 161, "symmetry": "B (⊥ b)", "relative_intensity": 0, "raman_active": true, "kinetic_energy": "Y 84%"}, {"frequency_cm-1": 165, "symmetry": "B (⊥ b)", "relative_intensity": 0, "raman_active": true, "kinetic_energy": "Y 78%, La 17%"}, {"frequency_cm-1": 166, "symmetry": "A (∥ b)", "relative_intensity": 0, "raman_active": true, "kinetic_energy": "Y 88%"}, {"frequency_cm-1": 168, "symmetry": "B (⊥ b)", "relative_intensity": 0, "raman_active": true, "kinetic_energy": "Y 92%"}, {"frequency_cm-1": 171, "symmetry": "A (∥ b)", "relative_intensity": 0, "raman_active": true, "kinetic_energy": "Y 91%"}, {"frequency_cm-1": 177, "symmetry": "B (⊥ b)", "relative_intensity": 1, "raman_active": true, "kinetic_energy": "Y 94%"}, {"frequency_cm-1": 177, "symmetry": "A (∥ b)", "relative_intensity": 0, "raman_active": true, "kinetic_energy": "Y 93%"}, {"frequency_cm-1": 178, "symmetry": "B (⊥ b)", "relative_intensity": 0, "raman_active": true, "kinetic_energy": "Y 95%"}, {"frequency_cm-1": 180, "symmetry": "B (⊥ b)", "relative_intensity": 0, "raman_active": true, "kinetic_energy": "Y 92%"}, {"frequency_cm-1": 188, "symmetry": "A (∥ b)", "relative_intensity": 0, "raman_active": true, "kinetic_energy": "Y 88%"}, {"frequency_cm-1": 189, "symmetry": "B (⊥ b)", "relative_intensity": 0, "raman_active": true, "kinetic_energy": "Y 90%"}, {"frequency_cm-1": 191, "symmetry": "A (∥ b)", "relative_intensity": 0, "raman_active": true, "kinetic_energy": "Y 90%"}, {"frequency_cm-1": 192, "symmetry": "A (∥ b)", "relative_intensity": 0, "raman_active": true, "kinetic_energy": "Y 89%"}, {"frequency_cm-1": 194, "symmetry": "B (⊥ b)", "relative_intensity": 0, "raman_active": true, "kinetic_energy": "Y 91%"}, {"frequency_cm-1": 220, "symmetry": "A (∥ b)", "relative_intensity": 1, "raman_active": true, "kinetic_energy": "Y 80%"}, {"frequency_cm-1": 223, "symmetry": "B (⊥ b)", "relative_intensity": 0, "raman_active": true, "kinetic_energy": "Y 74%, La 15%"}, {"frequency_cm-1": 226, "symmetry": "B (⊥ b)", "relative_intensity": 3, "raman_active": true, "kinetic_energy": "Y 83%"}, {"frequency_cm-1": 229, "symmetry": "A (∥ b)", "relative_intensity": 0, "raman_active": true, "kinetic_energy": "Y 86%"}, {"frequency_cm-1": 230, "symmetry": "B (⊥ b)", "relative_intensity": 3, "raman_active": true, "kinetic_energy": "Y 81%"}, {"frequency_cm-1": 232, "symmetry": "B (⊥ b)", "relative_intensity": 2, "raman_active": true, "kinetic_energy": "Y 81%, O 18%"}, {"frequency_cm-1": 232, "symmetry": "A (∥ b)", "relative_intensity": 0, "raman_active": true, "kinetic_energy": "Y 87%"}, {"frequency_cm-1": 236, "symmetry": "A (∥ b)", "relative_intensity": 0, "raman_active": true, "kinetic_energy": "Y 88%"}, {"frequency_cm-1": 236, "symmetry": "B (⊥ b)", "relative_intensity": 1, "raman_active": true, "kinetic_energy": "Y 83%, O 15%"}, {"frequency_cm-1": 238, "symmetry": "A (∥ b)", "relative_intensity": 0, "raman_active": true, "kinetic_energy": "Y 86%"}, {"frequency_cm-1": 239, "symmetry": "B (⊥ b)", "relative_intensity": 0, "raman_active": true, "kinetic_energy": "Y 87%"}, {"frequency_cm-1": 241, "symmetry": "A (∥ b)", "relative_intensity": 0, "raman_active": true, "kinetic_energy": "Y 88%"}, {"frequency_cm-1": 283, "symmetry": "A (∥ b)", "relative_intensity": 96, "raman_active": true, "kinetic_energy": "O 81%, Y 19%", "motion": "stretches Y–O"}, {"frequency_cm-1": 284, "symmetry": "B (⊥ b)", "relative_intensity": 67, "raman_active": true, "kinetic_energy": "O 83%, Y 17%", "motion": "stretches Y–O"}, {"frequency_cm-1": 288, "symmetry": "B (⊥ b)", "relative_intensity": 68, "raman_active": true, "kinetic_energy": "O 72%, Y 26%", "motion": "stretches Y–O"}, {"frequency_cm-1": 290, "symmetry": "A (∥ b)", "relative_intensity": 1, "raman_active": true, "kinetic_energy": "Y 83%"}, {"frequency_cm-1": 290, "symmetry": "B (⊥ b)", "relative_intensity": 1, "raman_active": true, "kinetic_energy": "Y 88%"}, {"frequency_cm-1": 294, "symmetry": "B (⊥ b)", "relative_intensity": 24, "raman_active": true, "kinetic_energy": "Y 77%, O 21%"}, {"frequency_cm-1": 301, "symmetry": "A (∥ b)", "relative_intensity": 15, "raman_active": true, "kinetic_energy": "O 88%", "motion": "stretches Y–O"}, {"frequency_cm-1": 304, "symmetry": "B (⊥ b)", "relative_intensity": 14, "raman_active": true, "kinetic_energy": "O 89%", "motion": "stretches Y–O"}, {"frequency_cm-1": 307, "symmetry": "B (⊥ b)", "relative_intensity": 45, "raman_active": true, "kinetic_energy": "O 86%", "motion": "stretches Y–O"}, {"frequency_cm-1": 307, "symmetry": "B (⊥ b)", "relative_intensity": 21, "raman_active": true, "kinetic_energy": "O 82%, Y 18%", "motion": "stretches Y–O"}, {"frequency_cm-1": 311, "symmetry": "A (∥ b)", "relative_intensity": 3, "raman_active": true, "kinetic_energy": "O 88%"}, {"frequency_cm-1": 311, "symmetry": "B (⊥ b)", "relative_intensity": 22, "raman_active": true, "kinetic_energy": "O 87%", "motion": "stretches Y–O"}, {"frequency_cm-1": 313, "symmetry": "A (∥ b)", "relative_intensity": 0, "raman_active": true, "kinetic_energy": "O 95%"}, {"frequency_cm-1": 314, "symmetry": "A (∥ b)", "relative_intensity": 5, "raman_active": true, "kinetic_energy": "O 86%", "motion": "stretches Y–O"}, {"frequency_cm-1": 314, "symmetry": "B (⊥ b)", "relative_intensity": 16, "raman_active": true, "kinetic_energy": "O 92%"}, {"frequency_cm-1": 318, "symmetry": "B (⊥ b)", "relative_intensity": 22, "raman_active": true, "kinetic_energy": "O 93%", "motion": "stretches Y–O"}, {"frequency_cm-1": 318, "symmetry": "A (∥ b)", "relative_intensity": 5, "raman_active": true, "kinetic_energy": "O 92%", "motion": "stretches Y–O"}, {"frequency_cm-1": 320, "symmetry": "A (∥ b)", "relative_intensity": 38, "raman_active": true, "kinetic_energy": "O 89%", "motion": "stretches Y–O"}, {"frequency_cm-1": 322, "symmetry": "B (⊥ b)", "relative_intensity": 13, "raman_active": true, "kinetic_energy": "O 90%", "motion": "stretches Y–O"}, {"frequency_cm-1": 323, "symmetry": "A (∥ b)", "relative_intensity": 1, "raman_active": true, "kinetic_energy": "O 97%", "motion": "stretches Y–O"}, {"frequency_cm-1": 323, "symmetry": "B (⊥ b)", "relative_intensity": 27, "raman_active": true, "kinetic_energy": "O 91%", "motion": "stretches Y–O"}, {"frequency_cm-1": 337, "symmetry": "B (⊥ b)", "relative_intensity": 7, "raman_active": true, "kinetic_energy": "O 95%", "motion": "stretches Y–O"}, {"frequency_cm-1": 337, "symmetry": "A (∥ b)", "relative_intensity": 0, "raman_active": true, "kinetic_energy": "O 95%", "motion": "stretches Y–O"}, {"frequency_cm-1": 339, "symmetry": "B (⊥ b)", "relative_intensity": 5, "raman_active": true, "kinetic_energy": "O 94%"}, {"frequency_cm-1": 341, "symmetry": "B (⊥ b)", "relative_intensity": 3, "raman_active": true, "kinetic_energy": "O 95%", "motion": "stretches Y–O"}, {"frequency_cm-1": 342, "symmetry": "A (∥ b)", "relative_intensity": 4, "raman_active": true, "kinetic_energy": "O 96%", "motion": "stretches Y–O"}, {"frequency_cm-1": 345, "symmetry": "B (⊥ b)", "relative_intensity": 1, "raman_active": true, "kinetic_energy": "O 96%", "motion": "stretches Y–O"}, {"frequency_cm-1": 346, "symmetry": "A (∥ b)", "relative_intensity": 0, "raman_active": true, "kinetic_energy": "O 95%", "motion": "stretches Y–O"}, {"frequency_cm-1": 348, "symmetry": "B (⊥ b)", "relative_intensity": 100, "raman_active": true, "kinetic_energy": "O 88%", "motion": "stretches Y–O"}, {"frequency_cm-1": 349, "symmetry": "A (∥ b)", "relative_intensity": 0, "raman_active": true, "kinetic_energy": "O 95%", "motion": "stretches Y–O"}, {"frequency_cm-1": 352, "symmetry": "A (∥ b)", "relative_intensity": 50, "raman_active": true, "kinetic_energy": "O 91%", "motion": "stretches Y–O"}, {"frequency_cm-1": 355, "symmetry": "A (∥ b)", "relative_intensity": 68, "raman_active": true, "kinetic_energy": "O 90%", "motion": "stretches Y–O"}, {"frequency_cm-1": 356, "symmetry": "B (⊥ b)", "relative_intensity": 100, "raman_active": true, "kinetic_energy": "O 88%", "motion": "stretches Y–O"}, {"frequency_cm-1": 366, "symmetry": "A (∥ b)", "relative_intensity": 1, "raman_active": true, "kinetic_energy": "O 91%", "motion": "stretches Y–O"}, {"frequency_cm-1": 367, "symmetry": "B (⊥ b)", "relative_intensity": 7, "raman_active": true, "kinetic_energy": "O 91%", "motion": "stretches Y–O"}, {"frequency_cm-1": 370, "symmetry": "A (∥ b)", "relative_intensity": 0, "raman_active": true, "kinetic_energy": "O 93%", "motion": "stretches Y–O"}, {"frequency_cm-1": 373, "symmetry": "A (∥ b)", "relative_intensity": 0, "raman_active": true, "kinetic_energy": "O 93%", "motion": "stretches Y–O"}, {"frequency_cm-1": 375, "symmetry": "B (⊥ b)", "relative_intensity": 3, "raman_active": true, "kinetic_energy": "O 92%", "motion": "stretches Y–O"}, {"frequency_cm-1": 379, "symmetry": "A (∥ b)", "relative_intensity": 0, "raman_active": true, "kinetic_energy": "O 92%", "motion": "stretches Y–O"}, {"frequency_cm-1": 385, "symmetry": "B (⊥ b)", "relative_intensity": 0, "raman_active": true, "kinetic_energy": "O 95%", "motion": "stretches Y–O"}, {"frequency_cm-1": 387, "symmetry": "A (∥ b)", "relative_intensity": 0, "raman_active": true, "kinetic_energy": "O 93%", "motion": "stretches Y–O"}, {"frequency_cm-1": 390, "symmetry": "B (⊥ b)", "relative_intensity": 0, "raman_active": true, "kinetic_energy": "O 95%", "motion": "stretches Y–O"}, {"frequency_cm-1": 392, "symmetry": "A (∥ b)", "relative_intensity": 3, "raman_active": true, "kinetic_energy": "O 92%", "motion": "stretches Y–O"}, {"frequency_cm-1": 400, "symmetry": "B (⊥ b)", "relative_intensity": 7, "raman_active": true, "kinetic_energy": "O 97%", "motion": "stretches Y–O"}, {"frequency_cm-1": 403, "symmetry": "A (∥ b)", "relative_intensity": 0, "raman_active": true, "kinetic_energy": "O 97%", "motion": "stretches Y–O"}, {"frequency_cm-1": 407, "symmetry": "B (⊥ b)", "relative_intensity": 2, "raman_active": true, "kinetic_energy": "O 98%", "motion": "stretches Y–O"}, {"frequency_cm-1": 414, "symmetry": "A (∥ b)", "relative_intensity": 2, "raman_active": true, "kinetic_energy": "O 97%", "motion": "stretches Y–O"}, {"frequency_cm-1": 425, "symmetry": "B (⊥ b)", "relative_intensity": 0, "raman_active": true, "kinetic_energy": "O 95%", "motion": "stretches Y–O"}, {"frequency_cm-1": 427, "symmetry": "A (∥ b)", "relative_intensity": 0, "raman_active": true, "kinetic_energy": "O 96%", "motion": "stretches Y–O"}, {"frequency_cm-1": 428, "symmetry": "B (⊥ b)", "relative_intensity": 0, "raman_active": true, "kinetic_energy": "O 96%", "motion": "stretches Y–O"}, {"frequency_cm-1": 429, "symmetry": "A (∥ b)", "relative_intensity": 0, "raman_active": true, "kinetic_energy": "O 95%", "motion": "stretches Y–O"}, {"frequency_cm-1": 441, "symmetry": "A (∥ b)", "relative_intensity": 1, "raman_active": true, "kinetic_energy": "O 98%", "motion": "stretches Y–O"}, {"frequency_cm-1": 442, "symmetry": "B (⊥ b)", "relative_intensity": 2, "raman_active": true, "kinetic_energy": "O 98%", "motion": "stretches Y–O"}, {"frequency_cm-1": 448, "symmetry": "B (⊥ b)", "relative_intensity": 4, "raman_active": true, "kinetic_energy": "O 98%", "motion": "stretches Y–O"}, {"frequency_cm-1": 452, "symmetry": "B (⊥ b)", "relative_intensity": 0, "raman_active": true, "kinetic_energy": "O 99%", "motion": "stretches Y–O"}, {"frequency_cm-1": 454, "symmetry": "A (∥ b)", "relative_intensity": 0, "raman_active": true, "kinetic_energy": "O 99%", "motion": "stretches Y–O"}, {"frequency_cm-1": 459, "symmetry": "B (⊥ b)", "relative_intensity": 0, "raman_active": true, "kinetic_energy": "O 98%", "motion": "stretches Y–O"}, {"frequency_cm-1": 468, "symmetry": "B (⊥ b)", "relative_intensity": 0, "raman_active": true, "kinetic_energy": "O 99%", "motion": "stretches Y–O"}, {"frequency_cm-1": 474, "symmetry": "A (∥ b)", "relative_intensity": 0, "raman_active": true, "kinetic_energy": "O 99%", "motion": "stretches Y–O"}, {"frequency_cm-1": 475, "symmetry": "B (⊥ b)", "relative_intensity": 0, "raman_active": true, "kinetic_energy": "O 99%", "motion": "stretches Y–O"}, {"frequency_cm-1": 508, "symmetry": "A (∥ b)", "relative_intensity": 0, "raman_active": true, "kinetic_energy": "O 95%", "motion": "stretches Y–O"}, {"frequency_cm-1": 522, "symmetry": "B (⊥ b)", "relative_intensity": 0, "raman_active": true, "kinetic_energy": "O 95%", "motion": "stretches Y–O"}, {"frequency_cm-1": 523, "symmetry": "A (∥ b)", "relative_intensity": 0, "raman_active": true, "kinetic_energy": "O 94%", "motion": "stretches Y–O"}, {"frequency_cm-1": 529, "symmetry": "B (⊥ b)", "relative_intensity": 0, "raman_active": true, "kinetic_energy": "O 95%", "motion": "stretches Y–O"}, {"frequency_cm-1": 550, "symmetry": "B (⊥ b)", "relative_intensity": 9, "raman_active": true, "kinetic_energy": "O 94%", "motion": "stretches Y–O"}, {"frequency_cm-1": 552, "symmetry": "B (⊥ b)", "relative_intensity": 8, "raman_active": true, "kinetic_energy": "O 94%", "motion": "stretches Y–O"}, {"frequency_cm-1": 552, "symmetry": "A (∥ b)", "relative_intensity": 10, "raman_active": true, "kinetic_energy": "O 94%", "motion": "stretches Y–O"}, {"frequency_cm-1": 557, "symmetry": "A (∥ b)", "relative_intensity": 0, "raman_active": true, "kinetic_energy": "O 100%", "motion": "stretches Y–O"}, {"frequency_cm-1": 562, "symmetry": "A (∥ b)", "relative_intensity": 0, "raman_active": true, "kinetic_energy": "O 99%", "motion": "stretches Y–O"}, {"frequency_cm-1": 566, "symmetry": "A (∥ b)", "relative_intensity": 0, "raman_active": true, "kinetic_energy": "O 100%", "motion": "stretches Y–O"}, {"frequency_cm-1": 578, "symmetry": "A (∥ b)", "relative_intensity": 0, "raman_active": true, "kinetic_energy": "O 95%", "motion": "stretches Y–O"}, {"frequency_cm-1": 582, "symmetry": "A (∥ b)", "relative_intensity": 0, "raman_active": true, "kinetic_energy": "O 95%", "motion": "stretches Y–O"}, {"frequency_cm-1": 584, "symmetry": "B (⊥ b)", "relative_intensity": 0, "raman_active": true, "kinetic_energy": "O 95%", "motion": "stretches Y–O"}, {"frequency_cm-1": 588, "symmetry": "B (⊥ b)", "relative_intensity": 0, "raman_active": true, "kinetic_energy": "O 96%", "motion": "stretches Y–O"}, {"frequency_cm-1": 588, "symmetry": "A (∥ b)", "relative_intensity": 0, "raman_active": true, "kinetic_energy": "O 96%", "motion": "stretches Y–O"}]}, "ground_state": {"method": "r²SCAN", "program": "dft", "energy_above_hull_meV_per_atom": 7, "magnetic_order": "none"}, "notes_on_the_results": {"notes": ["The second strongest line, at 348 cm⁻¹, is 100% as strong as the strongest, so a small error could make them change places.", "The Born charges, as means over directions and each element's atoms, are 3.96 for La, 3.66 for Y and −2.45 for O. A line's dipole needn't follow from the mean Born charges, since their principal values run from 2.87 to 4.26 for Y."]}, "run_times": {"this_property": ["r²SCAN DFPT Γ-point phonons, permittivity and Born charges with their ground state (40 atoms, 24 k-points, further k-points of its own for the field's response): 8.5 min on 16 vCPUs (Intel Xeon)."]}}